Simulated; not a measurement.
{"material": "perovskite BaTiO₃ with 4 K for Ba and 4 Ta for Ti in 8 formula units, with its cations in a quasi-random order, stress-free", "wanted": "its energy against competing phases", "series": ["perovskite ATiO₃ with 4 K for A and 4 Ta for Ti in 8 formula units, with its cations in a quasi-random order, stress-free: A changes", "perovskite BaTiO₃ with n times 1 K for Ba and 1 Ta for Ti, with its cations in a quasi-random order, stress-free: the share changes", "perovskite BaTiO₃ with 4 M for Ba and 4 Ta for Ti in 8 formula units, with its cations in a quasi-random order, stress-free: M changes", "perovskite BaTiO₃ with 4 K for Ba and 4 M for Ti in 8 formula units, with its cations in a quasi-random order, stress-free: M changes", "perovskite BaTiO₃ with 4 K for Ba in 8 formula units, made neutral, with its cations in a quasi-random order, stress-free: what makes it neutral changes"], "method": "Plane-wave PAW DFT in VASP 6.6.1 (a patched build, r10), at 0 K and without spin, in a neutral periodic cell, Ba₄K₄Ti₄Ta₄O₂₄. It has a cutoff of 600 eV, mostly the GW potentials, a correction for Pulay stress, and 8 k-points, moved a quarter of a step off Γ. Its cations' order is the one in that cell whose pair correlations are nearest to a random alloy's. The learned potential PET-MAD searched for distortions from 34 shaken starts, and PBEsol relaxed its lowest 3 minima and went on from the lowest. As the cell repeats, its added K and Ta atoms form an endless network of sites under 4 Å apart. Each functional relaxed the atoms and the lattice itself, and went on downhill wherever a vibration at Γ was unstable, alone or with a strain, whose stiffness was taken from the learned potential. So only distortions with this cell's period were tried. Each other phase has its own search and relaxations, in a cell and on a k-mesh of its own. HSE06's energies are for the r²SCAN+rVV10 structures, as PBEsol's on a fine k-mesh plus the hybrid's change from it on a coarse one.", "definitions": "A formula unit is that of the undoped host, BaTiO₃, with its share of any added or missing atoms. Energies have no zero-point or thermal part, and no surfaces. A cell's framework is the bonds of the cations on Ti's sites, up to 1.3 times each one's mean length. The cell counts as its phase while it keeps most of the ideal framework's bonds, gains few others, and keeps roughly its shape, so it may be tilted, distorted, or rebuilt around a dopant. Coordinations are Hoppe's effective ones. Other compounds of these elements, which weren't tried, may lie lower.", "known_errors": ["These energies have no check against measurements for such oxides.", "In four cases, finer k-meshes moved these energies by up to 1.5 meV per formula unit (6% of that difference), and HSE06's by up to 4 meV (1% of that one).", "A doped cell is one arrangement, and not an average over them. So the arrangement, and the cell's shape, can decide the sign of a change, and of a trend with the share.", "The learned potential slightly favours polar forms. Of the first 135 cells that were searched again from another seed, two ended lower, by 1 and 4 meV per formula unit. "], "a_formula_unit_could_split_into": {"perovskite BaTiO₃": 0.5, "perovskite KTaO₃": 0.5}, "its energy over the compounds into which it could split, in meV per formula unit": {"r²SCAN+rVV10": 69.2, "PBEsol": 57.3, "LDA": 71.0, "HSE06": 55.3, "methods_agree_on_the_sign": "yes"}, "each_phase_in_r²SCAN+rVV10": {"perovskite": {"space_group": "Cc", "a_b_c_A": [4.011, 4.011, 3.988], "volume_per_formula_unit_A3": 64.16, "mean_bond_A_and_coordination": {"Ba": [2.816, 11.8], "K": [2.839, 11.9], "Ti": [1.942, 4.9], "Ta": [1.991, 6.0]}, "framework's_bonds": {"ideal": 48, "lost": 0, "new": 0}, "largest_shift_from_an_ideal_site_A": 0.22, "HSE06_gap_eV": 3.46}, "perovskite BaTiO₃": {"space_group": "R3m", "a_b_c_A": [4.005, 4.005, 4.007], "volume_per_formula_unit_A3": 64.27, "mean_bond_A_and_coordination": {"Ba": [2.829, 11.9], "Ti": [1.952, 5.1]}, "framework's_bonds": {"ideal": 24, "lost": 0, "new": 0}, "largest_shift_from_an_ideal_site_A": 0.19, "HSE06_gap_eV": 3.87}, "perovskite KTaO₃": {"space_group": "Pm-3m", "a_b_c_A": [3.982, 3.982, 3.982], "volume_per_formula_unit_A3": 63.14, "mean_bond_A_and_coordination": {"K": [2.816, 12.0], "Ta": [1.991, 6.0]}, "framework's_bonds": {"ideal": 24, "lost": 0, "new": 0}, "largest_shift_from_an_ideal_site_A": 0.0, "HSE06_gap_eV": 3.58}}, "run_times": ["a search with the learned potential PET-MAD, 3 runs (20 to 40 atoms): 81 to 322 s each on 16 vCPUs (AMD EPYC).", "PBEsol relaxation in VASP, 4 runs (40 atoms): 468 to 734 s each on 32 vCPUs (AMD EPYC, Intel Xeon).", "PBEsol forces on displaced atoms in VASP, 7 runs (40 atoms): 1,170 to 2,295 s each on 32 vCPUs (Intel Xeon).", "r²SCAN+rVV10 relaxation in VASP (40 atoms): 1,278 s on 32 vCPUs (Intel Xeon).", "PBEsol permittivity and Born charges by perturbation theory in VASP, 2 runs (40 atoms): 1,972 to 2,205 s each on 32 vCPUs (AMD EPYC, Intel Xeon).", "r²SCAN+rVV10 forces on displaced atoms in VASP, 5 runs (40 atoms): 977 to 1,524 s each on 32 vCPUs (AMD EPYC, Intel Xeon).", "r²SCAN+rVV10 relaxation under constant forces in VASP, 4 runs (40 atoms): 944 to 2,004 s each on 32 vCPUs (AMD EPYC, Intel Xeon).", "r²SCAN+rVV10 levels on a fine mesh in VASP (40 atoms): 1,140 s on 32 vCPUs (AMD EPYC).", "PBEsol relaxation under constant forces in VASP, 2 runs (40 atoms): 384 to 722 s each on 32 vCPUs (AMD EPYC, Intel Xeon).", "PBEsol levels on a fine mesh in VASP, 2 runs (40 atoms): 704 to 918 s each on 32 vCPUs (AMD EPYC, Intel Xeon).", "LDA relaxation in VASP (40 atoms): 683 s on 32 vCPUs (AMD EPYC).", "LDA forces on displaced atoms in VASP, 4 runs (40 atoms): 295 to 1,443 s each on 32 vCPUs (AMD EPYC, Intel Xeon).", "LDA permittivity and Born charges by perturbation theory in VASP (40 atoms): 1,692 s on 32 vCPUs (Intel Xeon).", "LDA relaxation under constant forces in VASP, 2 runs (40 atoms): 367 to 536 s each on 32 vCPUs (AMD EPYC, Intel Xeon).", "LDA levels on a fine mesh in VASP (40 atoms): 814 s on 32 vCPUs (AMD EPYC).", "HSE06 single point in VASP, 3 runs (20 to 40 atoms): 410 to 3,937 s each on 32 vCPUs (AMD EPYC, Intel Xeon).", "dielectric-dependent hybrid single point in VASP (40 atoms): 1,198 s on 32 vCPUs (AMD EPYC).", "PBEsol relaxation in VASP, 6 runs (20 atoms): 166 to 516 s each on 16 vCPUs (AMD EPYC, Intel Xeon).", "PBEsol forces on displaced atoms in VASP, 3 runs (20 atoms): 520 to 845 s each on 16 vCPUs (AMD EPYC).", "r²SCAN+rVV10 relaxation in VASP, 2 runs (20 atoms): 527 to 628 s each on 16 vCPUs (AMD EPYC, Intel Xeon).", "PBEsol permittivity and Born charges by perturbation theory in VASP, 2 runs (20 atoms): 509 to 1,120 s each on 16 vCPUs (AMD EPYC, Intel Xeon).", "r²SCAN+rVV10 forces on displaced atoms in VASP, 4 runs (20 atoms): 503 to 859 s each on 16 vCPUs (AMD EPYC, Intel Xeon).", "LDA relaxation in VASP, 2 runs (20 atoms): 174 to 279 s each on 16 vCPUs (AMD EPYC, Intel Xeon).", "LDA forces on displaced atoms in VASP, 3 runs (20 atoms): 144 to 547 s each on 16 vCPUs (AMD EPYC).", "PBEsol levels on a fine mesh in VASP, 2 runs (20 atoms): 189 to 291 s each on 16 vCPUs (AMD EPYC)."]}